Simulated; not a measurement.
{"series": "Thermal ALD from MoH2Cp2 and (CH3)2NNH2", "what_changes": "the film or its face", "about": "These values are gathered from the members' own records, and the series may have further members that aren't given here. A pair of members is compared in the methods that have both. The methods disagree on it if two put it in opposite orders, each by more than any stated margin, and it's otherwise too close to tell if one is within that margin. Signs are counted likewise. A percentage is null where the mean size is within the margin. Agreement between methods doesn't show that they're right.", "quantities": [{"quantity": "the lowest temperature at which one dose of the precursor by itself leaves a C atom a nm² in broken ligands, in K", "methods_and_checks": ["Our own mean-field simulations of thermal ALD on one face of the film, every 25 °C from 50 to 650 °C, with rate constants from plane-wave DFT: rev-vdW-DF2's structures and vibrations, and each functional's single points. Doses are 10 Pa of the precursor for 2 s and 100 Pa of each co-reactant for 10 s. optB88-vdW is close kin to rev-vdW-DF2, and RPBE has no dispersion, which can give a molecule a false barrier to landing. The model has only the film's own surface and buries free carbon only where a quantity says so, so it can miss the decomposition that ends a real window. It assumes that by-products never return, so that an uphill cycle can run, that a dose of Si or B limits itself, and that just one layer of a compound film can react in a cycle, and mixes freely. It also assumes that H and a co-reactant's own species don't crowd the precursor's, though in DFT's layers they do. Many windows rest on that, so a note gives rev-vdW-DF2's value with shared crowding where it differs. Each cycle has its own list of steps, whose choice can change a carbon-bearing precursor's growth hundreds of times, and decide whether there is any. A full layer can jam, since a step's products need their whole size in it, which can give a false lack of growth. Growth can be very sensitive to those sizes: making one residue 7% smaller cut one cycle's a hundredfold, and giving fragments that differ only in H their own sizes, in place of one, moved some onsets by over 200 K, in several functionals alike. Growth counts as the film's where it's near its composition, the precursor doesn't go on depositing with its residues, and no one foreign solid stays favoured, with over one atom a nm² of its foreign elements on the face, through all the doses (in unlimited growth, the precursor's) of the last cycle, or of most of the last ones where they swing. One usually is after some dose, so a real film may be impure. Growth doesn't count as self-limited where a longer dose of the precursor, or of a co-reactant with Al or Zn, was found to raise the deposit steeply, to several layers. All four functionals put every checked deposition from a halide, a carbonyl or RuO4 too far uphill, by about half of its enthalpy's mean size, so a lack of growth, or etching, may be false even where they agree. This model missed our pass mark against published processes (70% of each outcome right, and temperatures within 50 K, better than guessing their median and 75% in order). So did an earlier version, whose cases guided its changes. It ran at its own doses, on flat faces, and is fitted to no case, but wasn't built blind to any. Growth counted, self-limited or not, at any temperature that the paper tried, unless one foreign solid stayed favoured. The figures are rev-vdW-DF2's. Its new cases are too few for a pass. Of 6 processes that grew the metal, it grew it in 3, but all of those are just old cases with one more dose. In 6 that grew an oxide or a nitride, it grew no metal, but nothing else either. For 7 precursors, its temperatures of decomposition were a mean 219 K from the published ones (42% of the absolute temperature; +162 K with its sign), or 120 K (23%; +40 K) if their carbon can become graphite, against 85 K for guessing their median. Many of the published ones are only upper bounds, and one is disputed. On the old cases, which are no test of the changes, it grew the metal in 19 of the 24 that did (RPBE in 4, and rev-vdW-DF2 in 2 if every adsorbate crowds every other), and wrongly in 3 of the 11 that didn't. It was off by 78 K (16%; +58 K) in 18 lowest reported temperatures of growth, against 47 K for guessing, and by 267 K (50%; +255 K) in 8 of decomposition, or 126 K (24%; +37 K) with graphite, against 86 K. Temperatures outside 50 to 650 °C count as those ends, and without graphite 9 of the 15 precursors didn't decompose below 650 °C. Most of the processes that grew the metal burn the ligands of Ru, Rh or Ir, and none confirms the model's growth from a chloride, or of a silicide or an aluminide. The model also missed our pass mark on published processes for Co, Cu, Ni, Pt, W and four nitrides, with no silicide or aluminide among them. They were listed beforehand, but the model was then changed after runs on closely related cycles, and a few weren't calculated. In rev-vdW-DF2 it grew the metal in 13 of 15 that did (7 if every adsorbate crowds every other, and 4 in RPBE), though two of those were only a Cu precursor's own decomposition. The count stayed at 13 until more of nitrogen's steps were added, which made it 14, but that came after these results had been seen, so the gain is no test. It grew the metal in just 2 of 12 more that had been set aside as poorer tests. It grew a conducting nitride in 2 of 10 that did, and only from 450 °C. Of 28 that gave an oxide, another nitride or nothing, it wrongly grew the conductor in 11 (4 with that crowding), and nothing in 14. With O₂ or O₃ as the only co-reactant, all 12 processes of Co, Cu, Ni and W really gave oxides, but it gave the metal in 7. It was off by a mean 122 K (23% of the absolute temperature; +89 K with its sign) in 11 lowest reported temperatures of growth, most of all on the nitrides, against 79 K for guessing their median. In 11 temperatures of decomposition, many only bounds and none on Cu or Ni, it was off by 264 K (51%; +264 K), or 135 K (26%; +84 K) with graphite, against 66 K. Those figures count as 650 °C the 2 that didn't grow below that, and the 7 that didn't decompose (1 with graphite)."], "members": [{"member": "Mo(110)", "note": "Perhaps lower in rev-vdW-DF2, r²SCAN+rVV10, optB88-vdW and RPBE. As the precursor lands, a ligand already lets go of much of its hold on the metal, so its binding includes that, and its first barriers aren't those of the whole molecule. Whether a search finds such a form is partly chance, and can make similar precursors' binding differ by over 2 eV. The precursor's carbon has no sink in the model's main runs, so any that stays shuts the face, and limits the growth by assumption. A lack of deposition by the precursor alone, or a window's upper end, is therefore no sign that it's stable. In the other limit, if its carbon can also become graphite with no barrier, which may be too easy, the precursor alone first goes on depositing at 75 °C in rev-vdW-DF2. Only bare C atoms and chains become graphite, so any other fragments can jam the face, and delay that by over 100 K.", "rev-vdW-DF2": 323.0, "r²SCAN+rVV10": 323.0, "optB88-vdW": 323.0, "RPBE": 323.0}, {"member": "β-Mo₂N(001)", "note": "Perhaps lower in rev-vdW-DF2, r²SCAN+rVV10, optB88-vdW and RPBE. On a nitride the model has only some of the states through which a real cycle may run, and the metal has to lose its halogens and organic ligands before it joins the film. That can decide the outcome, so a lack of growth may be false. As the precursor lands, a ligand already lets go of much of its hold on the metal, so its binding includes that, and its first barriers aren't those of the whole molecule. Whether a search finds such a form is partly chance, and can make similar precursors' binding differ by over 2 eV. The precursor's carbon has no sink in the model's main runs, so any that stays shuts the face, and limits the growth by assumption. A lack of deposition by the precursor alone, or a window's upper end, is therefore no sign that it's stable. In the other limit, if its carbon can also become graphite with no barrier, which may be too easy, the precursor alone first goes on depositing at 300 °C in rev-vdW-DF2. Only bare C atoms and chains become graphite, so any other fragments can jam the face, and delay that by over 100 K.", "rev-vdW-DF2": 323.0, "r²SCAN+rVV10": 323.0, "optB88-vdW": 323.0, "RPBE": 323.0}], "agreement": {"margin": 25.0, "all methods but RPBE": {"on_each_member's_sign": {"agree": 2, "disagree": 0}, "on_each_pair's_order": {"agree": 0, "disagree": 0, "too_close_to_tell": 1}}, "all methods": {"on_each_member's_sign": {"agree": 2, "disagree": 0}, "on_each_pair's_order": {"agree": 0, "disagree": 0, "too_close_to_tell": 1}}, "r²SCAN+rVV10 against rev-vdW-DF2": {"on_each_member's_sign": {"agree": 2, "disagree": 0}, "on_each_pair's_order": {"agree": 0, "disagree": 0, "too_close_to_tell": 1}, "mean_difference": 0.0, "mean_absolute_difference_as_percent_of_the_mean_size": 0.0, "mean_absolute_difference_in_changes_between_members_as_percent_of_their_mean_size": null}, "optB88-vdW against rev-vdW-DF2": {"on_each_member's_sign": {"agree": 2, "disagree": 0}, "on_each_pair's_order": {"agree": 0, "disagree": 0, "too_close_to_tell": 1}, "mean_difference": 0.0, "mean_absolute_difference_as_percent_of_the_mean_size": 0.0, "mean_absolute_difference_in_changes_between_members_as_percent_of_their_mean_size": null}, "RPBE against rev-vdW-DF2": {"on_each_member's_sign": {"agree": 2, "disagree": 0}, "on_each_pair's_order": {"agree": 0, "disagree": 0, "too_close_to_tell": 1}, "mean_difference": 0.0, "mean_absolute_difference_as_percent_of_the_mean_size": 0.0, "mean_absolute_difference_in_changes_between_members_as_percent_of_their_mean_size": null}}}, {"quantity": "the lowest temperature at which the precursor by itself goes on depositing if its carbon can also become graphite with no barrier, in K", "methods_and_checks": ["Our own mean-field simulations of thermal ALD on one face of the film, every 25 °C from 50 to 650 °C, with rate constants from plane-wave DFT: rev-vdW-DF2's structures and vibrations, and each functional's single points. Doses are 10 Pa of the precursor for 2 s and 100 Pa of each co-reactant for 10 s. optB88-vdW is close kin to rev-vdW-DF2, and RPBE has no dispersion, which can give a molecule a false barrier to landing. The model has only the film's own surface and buries free carbon only where a quantity says so, so it can miss the decomposition that ends a real window. It assumes that by-products never return, so that an uphill cycle can run, that a dose of Si or B limits itself, and that just one layer of a compound film can react in a cycle, and mixes freely. It also assumes that H and a co-reactant's own species don't crowd the precursor's, though in DFT's layers they do. Many windows rest on that, so a note gives rev-vdW-DF2's value with shared crowding where it differs. Each cycle has its own list of steps, whose choice can change a carbon-bearing precursor's growth hundreds of times, and decide whether there is any. A full layer can jam, since a step's products need their whole size in it, which can give a false lack of growth. Growth can be very sensitive to those sizes: making one residue 7% smaller cut one cycle's a hundredfold, and giving fragments that differ only in H their own sizes, in place of one, moved some onsets by over 200 K, in several functionals alike. Growth counts as the film's where it's near its composition, the precursor doesn't go on depositing with its residues, and no one foreign solid stays favoured, with over one atom a nm² of its foreign elements on the face, through all the doses (in unlimited growth, the precursor's) of the last cycle, or of most of the last ones where they swing. One usually is after some dose, so a real film may be impure. Growth doesn't count as self-limited where a longer dose of the precursor, or of a co-reactant with Al or Zn, was found to raise the deposit steeply, to several layers. All four functionals put every checked deposition from a halide, a carbonyl or RuO4 too far uphill, by about half of its enthalpy's mean size, so a lack of growth, or etching, may be false even where they agree. This model missed our pass mark against published processes (70% of each outcome right, and temperatures within 50 K, better than guessing their median and 75% in order). So did an earlier version, whose cases guided its changes. It ran at its own doses, on flat faces, and is fitted to no case, but wasn't built blind to any. Growth counted, self-limited or not, at any temperature that the paper tried, unless one foreign solid stayed favoured. The figures are rev-vdW-DF2's. Its new cases are too few for a pass. Of 6 processes that grew the metal, it grew it in 3, but all of those are just old cases with one more dose. In 6 that grew an oxide or a nitride, it grew no metal, but nothing else either. For 7 precursors, its temperatures of decomposition were a mean 219 K from the published ones (42% of the absolute temperature; +162 K with its sign), or 120 K (23%; +40 K) if their carbon can become graphite, against 85 K for guessing their median. Many of the published ones are only upper bounds, and one is disputed. On the old cases, which are no test of the changes, it grew the metal in 19 of the 24 that did (RPBE in 4, and rev-vdW-DF2 in 2 if every adsorbate crowds every other), and wrongly in 3 of the 11 that didn't. It was off by 78 K (16%; +58 K) in 18 lowest reported temperatures of growth, against 47 K for guessing, and by 267 K (50%; +255 K) in 8 of decomposition, or 126 K (24%; +37 K) with graphite, against 86 K. Temperatures outside 50 to 650 °C count as those ends, and without graphite 9 of the 15 precursors didn't decompose below 650 °C. Most of the processes that grew the metal burn the ligands of Ru, Rh or Ir, and none confirms the model's growth from a chloride, or of a silicide or an aluminide. The model also missed our pass mark on published processes for Co, Cu, Ni, Pt, W and four nitrides, with no silicide or aluminide among them. They were listed beforehand, but the model was then changed after runs on closely related cycles, and a few weren't calculated. In rev-vdW-DF2 it grew the metal in 13 of 15 that did (7 if every adsorbate crowds every other, and 4 in RPBE), though two of those were only a Cu precursor's own decomposition. The count stayed at 13 until more of nitrogen's steps were added, which made it 14, but that came after these results had been seen, so the gain is no test. It grew the metal in just 2 of 12 more that had been set aside as poorer tests. It grew a conducting nitride in 2 of 10 that did, and only from 450 °C. Of 28 that gave an oxide, another nitride or nothing, it wrongly grew the conductor in 11 (4 with that crowding), and nothing in 14. With O₂ or O₃ as the only co-reactant, all 12 processes of Co, Cu, Ni and W really gave oxides, but it gave the metal in 7. It was off by a mean 122 K (23% of the absolute temperature; +89 K with its sign) in 11 lowest reported temperatures of growth, most of all on the nitrides, against 79 K for guessing their median. In 11 temperatures of decomposition, many only bounds and none on Cu or Ni, it was off by 264 K (51%; +264 K), or 135 K (26%; +84 K) with graphite, against 66 K. Those figures count as 650 °C the 2 that didn't grow below that, and the 7 that didn't decompose (1 with graphite)."], "members": [{"member": "Mo(110)", "note": "With shared crowding, 473 K. As the precursor lands, a ligand already lets go of much of its hold on the metal, so its binding includes that, and its first barriers aren't those of the whole molecule. Whether a search finds such a form is partly chance, and can make similar precursors' binding differ by over 2 eV. The precursor's carbon has no sink in the model's main runs, so any that stays shuts the face, and limits the growth by assumption. A lack of deposition by the precursor alone, or a window's upper end, is therefore no sign that it's stable. In the other limit, if its carbon can also become graphite with no barrier, which may be too easy, the precursor alone first goes on depositing at 75 °C in rev-vdW-DF2. Only bare C atoms and chains become graphite, so any other fragments can jam the face, and delay that by over 100 K.", "rev-vdW-DF2": 348.0, "r²SCAN+rVV10": 373.0, "optB88-vdW": 448.0, "RPBE": 373.0}, {"member": "β-Mo₂N(001)", "note": "On a nitride the model has only some of the states through which a real cycle may run, and the metal has to lose its halogens and organic ligands before it joins the film. That can decide the outcome, so a lack of growth may be false. As the precursor lands, a ligand already lets go of much of its hold on the metal, so its binding includes that, and its first barriers aren't those of the whole molecule. Whether a search finds such a form is partly chance, and can make similar precursors' binding differ by over 2 eV. The precursor's carbon has no sink in the model's main runs, so any that stays shuts the face, and limits the growth by assumption. A lack of deposition by the precursor alone, or a window's upper end, is therefore no sign that it's stable. In the other limit, if its carbon can also become graphite with no barrier, which may be too easy, the precursor alone first goes on depositing at 300 °C in rev-vdW-DF2. Only bare C atoms and chains become graphite, so any other fragments can jam the face, and delay that by over 100 K.", "rev-vdW-DF2": 573.0, "r²SCAN+rVV10": 573.0, "optB88-vdW": 573.0, "RPBE": 548.0}], "agreement": {"margin": 25.0, "all methods but RPBE": {"on_each_member's_sign": {"agree": 2, "disagree": 0}, "on_each_pair's_order": {"agree": 1, "disagree": 0}}, "all methods": {"on_each_member's_sign": {"agree": 2, "disagree": 0}, "on_each_pair's_order": {"agree": 1, "disagree": 0}}, "r²SCAN+rVV10 against rev-vdW-DF2": {"on_each_member's_sign": {"agree": 2, "disagree": 0}, "on_each_pair's_order": {"agree": 1, "disagree": 0}, "mean_difference": 12.5, "mean_absolute_difference_as_percent_of_the_mean_size": 2.7, "mean_absolute_difference_in_changes_between_members_as_percent_of_their_mean_size": 11.1}, "optB88-vdW against rev-vdW-DF2": {"on_each_member's_sign": {"agree": 2, "disagree": 0}, "on_each_pair's_order": {"agree": 1, "disagree": 0}, "mean_difference": 50.0, "mean_absolute_difference_as_percent_of_the_mean_size": 10.9, "mean_absolute_difference_in_changes_between_members_as_percent_of_their_mean_size": 44.4}, "RPBE against rev-vdW-DF2": {"on_each_member's_sign": {"agree": 2, "disagree": 0}, "on_each_pair's_order": {"agree": 1, "disagree": 0}, "mean_difference": 0.0, "mean_absolute_difference_as_percent_of_the_mean_size": 5.4, "mean_absolute_difference_in_changes_between_members_as_percent_of_their_mean_size": 22.2}}}, {"quantity": "the width of the film's window of self-limited growth up to 400 °C, in K (25 for each temperature in it)", "methods_and_checks": ["Our own mean-field simulations of thermal ALD on one face of the film, every 25 °C from 50 to 650 °C, with rate constants from plane-wave DFT: rev-vdW-DF2's structures and vibrations, and each functional's single points. Doses are 10 Pa of the precursor for 2 s and 100 Pa of each co-reactant for 10 s. optB88-vdW is close kin to rev-vdW-DF2, and RPBE has no dispersion, which can give a molecule a false barrier to landing. The model has only the film's own surface and buries free carbon only where a quantity says so, so it can miss the decomposition that ends a real window. It assumes that by-products never return, so that an uphill cycle can run, that a dose of Si or B limits itself, and that just one layer of a compound film can react in a cycle, and mixes freely. It also assumes that H and a co-reactant's own species don't crowd the precursor's, though in DFT's layers they do. Many windows rest on that, so a note gives rev-vdW-DF2's value with shared crowding where it differs. Each cycle has its own list of steps, whose choice can change a carbon-bearing precursor's growth hundreds of times, and decide whether there is any. A full layer can jam, since a step's products need their whole size in it, which can give a false lack of growth. Growth can be very sensitive to those sizes: making one residue 7% smaller cut one cycle's a hundredfold, and giving fragments that differ only in H their own sizes, in place of one, moved some onsets by over 200 K, in several functionals alike. Growth counts as the film's where it's near its composition, the precursor doesn't go on depositing with its residues, and no one foreign solid stays favoured, with over one atom a nm² of its foreign elements on the face, through all the doses (in unlimited growth, the precursor's) of the last cycle, or of most of the last ones where they swing. One usually is after some dose, so a real film may be impure. Growth doesn't count as self-limited where a longer dose of the precursor, or of a co-reactant with Al or Zn, was found to raise the deposit steeply, to several layers. All four functionals put every checked deposition from a halide, a carbonyl or RuO4 too far uphill, by about half of its enthalpy's mean size, so a lack of growth, or etching, may be false even where they agree. This model missed our pass mark against published processes (70% of each outcome right, and temperatures within 50 K, better than guessing their median and 75% in order). So did an earlier version, whose cases guided its changes. It ran at its own doses, on flat faces, and is fitted to no case, but wasn't built blind to any. Growth counted, self-limited or not, at any temperature that the paper tried, unless one foreign solid stayed favoured. The figures are rev-vdW-DF2's. Its new cases are too few for a pass. Of 6 processes that grew the metal, it grew it in 3, but all of those are just old cases with one more dose. In 6 that grew an oxide or a nitride, it grew no metal, but nothing else either. For 7 precursors, its temperatures of decomposition were a mean 219 K from the published ones (42% of the absolute temperature; +162 K with its sign), or 120 K (23%; +40 K) if their carbon can become graphite, against 85 K for guessing their median. Many of the published ones are only upper bounds, and one is disputed. On the old cases, which are no test of the changes, it grew the metal in 19 of the 24 that did (RPBE in 4, and rev-vdW-DF2 in 2 if every adsorbate crowds every other), and wrongly in 3 of the 11 that didn't. It was off by 78 K (16%; +58 K) in 18 lowest reported temperatures of growth, against 47 K for guessing, and by 267 K (50%; +255 K) in 8 of decomposition, or 126 K (24%; +37 K) with graphite, against 86 K. Temperatures outside 50 to 650 °C count as those ends, and without graphite 9 of the 15 precursors didn't decompose below 650 °C. Most of the processes that grew the metal burn the ligands of Ru, Rh or Ir, and none confirms the model's growth from a chloride, or of a silicide or an aluminide. The model also missed our pass mark on published processes for Co, Cu, Ni, Pt, W and four nitrides, with no silicide or aluminide among them. They were listed beforehand, but the model was then changed after runs on closely related cycles, and a few weren't calculated. In rev-vdW-DF2 it grew the metal in 13 of 15 that did (7 if every adsorbate crowds every other, and 4 in RPBE), though two of those were only a Cu precursor's own decomposition. The count stayed at 13 until more of nitrogen's steps were added, which made it 14, but that came after these results had been seen, so the gain is no test. It grew the metal in just 2 of 12 more that had been set aside as poorer tests. It grew a conducting nitride in 2 of 10 that did, and only from 450 °C. Of 28 that gave an oxide, another nitride or nothing, it wrongly grew the conductor in 11 (4 with that crowding), and nothing in 14. With O₂ or O₃ as the only co-reactant, all 12 processes of Co, Cu, Ni and W really gave oxides, but it gave the metal in 7. It was off by a mean 122 K (23% of the absolute temperature; +89 K with its sign) in 11 lowest reported temperatures of growth, most of all on the nitrides, against 79 K for guessing their median. In 11 temperatures of decomposition, many only bounds and none on Cu or Ni, it was off by 264 K (51%; +264 K), or 135 K (26%; +84 K) with graphite, against 66 K. Those figures count as 650 °C the 2 that didn't grow below that, and the 7 that didn't decompose (1 with graphite)."], "members": [{"member": "Mo(110)", "note": "As the precursor lands, a ligand already lets go of much of its hold on the metal, so its binding includes that, and its first barriers aren't those of the whole molecule. Whether a search finds such a form is partly chance, and can make similar precursors' binding differ by over 2 eV. The precursor's carbon has no sink in the model's main runs, so any that stays shuts the face, and limits the growth by assumption. A lack of deposition by the precursor alone, or a window's upper end, is therefore no sign that it's stable. In the other limit, if its carbon can also become graphite with no barrier, which may be too easy, the precursor alone first goes on depositing at 75 °C in rev-vdW-DF2. Only bare C atoms and chains become graphite, so any other fragments can jam the face, and delay that by over 100 K.", "rev-vdW-DF2": 0.0, "r²SCAN+rVV10": 0.0, "optB88-vdW": 0.0, "RPBE": 0.0}, {"member": "β-Mo₂N(001)", "note": "On a nitride the model has only some of the states through which a real cycle may run, and the metal has to lose its halogens and organic ligands before it joins the film. That can decide the outcome, so a lack of growth may be false. As the precursor lands, a ligand already lets go of much of its hold on the metal, so its binding includes that, and its first barriers aren't those of the whole molecule. Whether a search finds such a form is partly chance, and can make similar precursors' binding differ by over 2 eV. The precursor's carbon has no sink in the model's main runs, so any that stays shuts the face, and limits the growth by assumption. A lack of deposition by the precursor alone, or a window's upper end, is therefore no sign that it's stable. In the other limit, if its carbon can also become graphite with no barrier, which may be too easy, the precursor alone first goes on depositing at 300 °C in rev-vdW-DF2. Only bare C atoms and chains become graphite, so any other fragments can jam the face, and delay that by over 100 K.", "rev-vdW-DF2": 0.0, "r²SCAN+rVV10": 0.0, "optB88-vdW": 0.0, "RPBE": 0.0}], "agreement": {"margin": 25.0, "all methods but RPBE": {"on_each_member's_sign": {"agree": 0, "disagree": 0, "too_close_to_tell": 2}, "on_each_pair's_order": {"agree": 0, "disagree": 0, "too_close_to_tell": 1}}, "all methods": {"on_each_member's_sign": {"agree": 0, "disagree": 0, "too_close_to_tell": 2}, "on_each_pair's_order": {"agree": 0, "disagree": 0, "too_close_to_tell": 1}}, "r²SCAN+rVV10 against rev-vdW-DF2": {"on_each_member's_sign": {"agree": 0, "disagree": 0, "too_close_to_tell": 2}, "on_each_pair's_order": {"agree": 0, "disagree": 0, "too_close_to_tell": 1}, "mean_difference": 0.0, "mean_absolute_difference_as_percent_of_the_mean_size": null, "mean_absolute_difference_in_changes_between_members_as_percent_of_their_mean_size": null}, "optB88-vdW against rev-vdW-DF2": {"on_each_member's_sign": {"agree": 0, "disagree": 0, "too_close_to_tell": 2}, "on_each_pair's_order": {"agree": 0, "disagree": 0, "too_close_to_tell": 1}, "mean_difference": 0.0, "mean_absolute_difference_as_percent_of_the_mean_size": null, "mean_absolute_difference_in_changes_between_members_as_percent_of_their_mean_size": null}, "RPBE against rev-vdW-DF2": {"on_each_member's_sign": {"agree": 0, "disagree": 0, "too_close_to_tell": 2}, "on_each_pair's_order": {"agree": 0, "disagree": 0, "too_close_to_tell": 1}, "mean_difference": 0.0, "mean_absolute_difference_as_percent_of_the_mean_size": null, "mean_absolute_difference_in_changes_between_members_as_percent_of_their_mean_size": null}}}]}